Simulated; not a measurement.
{"reaction": "Sc(Me-amd)Cp2 + AlCl3 → Sc(Me-amd)CpCl + AlCpCl2", "what": "Exchange of ligands in the gas: Cp on Sc changes places with Cl on the Al of AlCl3.", "abbreviations": {"Me-amd": "N,N'-dimethylacetamidinate, C4H9N2", "Cp": "cyclopentadienyl, C5H5"}, "about": "One reaction of two uncharged molecules in the gas. The first is a precursor for atomic layer or chemical vapour deposition, a fragment of one or the product of its earlier exchanges, and the other a co-reactant, etchant, by-product or radical that it may meet. Such reactions run where doses overlap, and are only analogues of those on a surface. The reaction was listed by rule, so the same pair may react faster in another way, and its molecules may never have been made. Each is taken as a monomer, though some, such as BH3 and many of Al's, dimerise. Formulas show which atoms are joined, and no multiple bonds.", "method": {"program": "PySCF 2.15.1, in Gaussian basis sets with density fitting. Elements beyond Kr have scalar-relativistic core potentials, and lighter ones no relativity.", "search": "The learned potential OrbMol-v2 searched each molecule's shapes, conformers and spins. It sought the path from random guesses with the bonds half made, and by drawing the free molecules together, and followed each saddle down on both sides. Isomers of one complex are taken to interconvert freely.", "structures": "The lowest few forms of each molecule and the lowest path's saddles were relaxed in ωB97X-D3(BJ), in def2-TZVP with def2-SVP on C and H. So were that path's intermediates, and the reactants' complex and the deepest one where the potential binds them by over 34 kJ/mol, in one whole spin. That functional also gave the harmonic vibrations (by finite differences), the dipoles, the Mayer bond orders and the Hirshfeld charges, whose free atoms are spherical, spin-restricted Hartree–Fock ones.", "energies": "Single points on those structures in def2-TZVPD, with no counterpoise correction. ωB97M-V is the main method, and each molecule has the spin that is lowest in it. Open shells are unrestricted, and so is a singlet saddle, pair's complex or molecule with a partly filled d shell, where ωB97X-D3(BJ) finds that lower. Those states were tested for stability only in that functional, from which the others start. The d⁰ molecules of Cr, Ru and Os were tested too, unless a doubt says otherwise, but are taken as open shells only where all four functionals prefer that by 8 kJ/mol or more, since exact exchange favours it. Other singlet molecules are restricted and untested. r²SCAN has no exact exchange, and usually puts barriers too low. Spin–orbit coupling is left out, but for the levels of free O, OH and halogen atoms, which are from separate first-order PBE0 runs in our DFT code.", "thermal_terms": "Ideal gases at 1 bar, of rigid rotors with unscaled harmonic vibrations, each in one conformer. The entropy of modes under about 100 cm⁻¹ is damped by Grimme's formula. All the methods share these terms.", "rates": "Transition-state theory from the free reactants over each saddle, with Eckart's tunnelling. That is in series with their meeting, as hard spheres 5 Å across, and with the products' parting, by detailed balance with such a meeting (or for a single product, with its falling apart at kT/h). They're forward rates, in the limit of high pressure, with any complex in a steady state. An error of 10 kJ/mol changes one eightfold at 300 °C. The shared entropies' error can be tenfold too, and isn't in the spread."}, "known_errors": ["Against measurements on small molecules, ωB97M-V missed three of our five marks. Its reaction enthalpies are off by 7 kJ/mol on average (8%) in 27 cases with no transition metal, which passed, and by 20 (24%) in 14 with one, which missed. Its 16 rates of abstraction are off threefold on average, which passed. Its 12 other rates are off twentyfold, and their changes between like cases by 106%, which missed. The worst are its only two of transition metals: Ti(NMe2)4 with NH3 is ten million times too slow, for no known reason, and Fe(CO)4 with H2, which changes spin, 20,000 times too fast. Its 20 activation energies are off by 7 kJ/mol (42%), which missed. In that order CCSD(T), which lacks that Ti case, is off by 6%, 16%, elevenfold, eightfold and 21%. Four more cases have no calculated rate. Nearly all the rates are of silanes and germanes, and none is of Mo, W, Ru, Rh or Ir, nor of an exchange between centres, a silylation, an addition to an oxo or a transfer of O.", "In 47 random cases with a rate, most of them small, a separate search from other random starts gave one over ten times higher in 1 (2%), by 300,000 times, and over ten times lower in 2.", "DFT refines only the potential's lowest saddle for a stage, unless that fails. "], "molecules": {"Sc(Me-amd)Cp2": {"spin": "singlet", "reacting_bonds": ["Sc–C 2.47 Å, order 0.37; summed over that group's 5 donor atoms, 1.74"], "charges_e": ["Sc +0.42"], "dipole_D": 2.59, "symmetry_number": 1}, "AlCl3": {"spin": "singlet", "reacting_bonds": ["Al–Cl 2.07 Å, order 1.27"], "charges_e": ["Al +0.54"], "dipole_D": 0.0, "symmetry_number": 6}, "Sc(Me-amd)CpCl": {"spin": "singlet", "reacting_bonds": ["Sc–Cl 2.34 Å, order 0.99"], "charges_e": ["Sc +0.47"], "dipole_D": 5.25, "symmetry_number": 1}, "AlCpCl2": {"spin": "singlet", "reacting_bonds": ["Al–C 2.19 Å, order 0.47; summed over that group's 5 donor atoms, 2.18"], "charges_e": ["Al +0.46"], "dipole_D": 4.17, "symmetry_number": 1}}, "reaction_enthalpy_at_298_K_kJ_mol": {"ωB97M-V": 23.0, "PW6B95-D3(BJ)": 18.2, "PBE0-D3(BJ)": 14.2, "r²SCAN-D4": 21.0, "range": "8.8 kJ/mol, 46% of their mean size", "signs": "agree"}, "of_which_zero_point_kJ_mol": 0.3, "ωB97M-V_reaction_free_energy_at_1_bar_kJ_mol": {"100 °C": 10.9, "200 °C": 7.8, "300 °C": 4.7, "400 °C": 1.7}, "paths": [{"whole_spin": "singlet", "tries": 100, "path": "The lowest found. A lower one may exist.", "stages": [{"no_barrier": "On the potential the free reactants can fall together into an intermediate with both the old and the new bonds with no barrier. ωB97X-D3(BJ) single points at 24 places on that approach, from +7 to -106 kJ/mol over those molecules in their lowest spins, show none over 4 kJ/mol, though one between two of them wouldn't show, and that functional and basis tend to bind more than ωB97M-V does."}, {"no_barrier": "On the potential the free products can fall together into an intermediate with both the old and the new bonds with no barrier. ωB97X-D3(BJ) single points at 27 places on that approach, from +6 to -131 kJ/mol over those molecules in their lowest spins, show none over 4 kJ/mol, though one between two of them wouldn't show, and that functional and basis tend to bind more than ωB97M-V does."}], "lowest_complexes_found": [{"what": "the reactants' complex", "enthalpy_over_the_free_reactants_at_298_K_kJ_mol": {"ωB97M-V": -181.9, "PW6B95-D3(BJ)": -185.2, "PBE0-D3(BJ)": -179.1, "r²SCAN-D4": -172.9, "range": "12.3 kJ/mol, 7% of their mean size", "signs": "agree"}, "entropy_at_298_K_J_mol_K": -223.2, "parting": ["Sc–C 2.46 Å, order 0.41; summed over that group's 5 donor atoms, 1.98", "Al–Cl 2.20 Å, order 0.77"], "forming": ["Sc–Cl 2.61 Å, order 0.53", "Al–C 4.01 Å, order 0.00"], "other_bonds_between_the_two": ["N–Al 1.86 Å, order 0.85"], "charge_on_the_first_reactants_atoms_e": 0.19}, {"what": "an intermediate with both the old and the new bonds", "enthalpy_over_the_free_reactants_at_298_K_kJ_mol": {"ωB97M-V": -91.6, "PW6B95-D3(BJ)": -89.4, "PBE0-D3(BJ)": -96.7, "r²SCAN-D4": -91.4, "range": "7.3 kJ/mol, 8% of their mean size", "signs": "agree"}, "entropy_at_298_K_J_mol_K": -192.4, "parting": ["Sc–C 2.54 Å, order 0.32; summed over that group's 5 donor atoms, 0.49", "Al–Cl 2.20 Å, order 0.77"], "forming": ["Sc–Cl 2.57 Å, order 0.53", "Al–C 2.03 Å, order 0.70; summed over that group's 5 donor atoms, 0.98"], "charge_on_the_first_reactants_atoms_e": 0.2}]}], "rates": {"no_saddle": "The methods enter only by the reaction's free energy, so their agreement says nothing of the rate's error.", "°C": [100, 200, 300, 400], "log10_rate_constant_cm3_per_molecule_and_s": {"ωB97M-V": [-11.2, -10.5, -10.1, -9.9], "PW6B95-D3(BJ)": [-10.6, -10.1, -9.8, -9.7], "PBE0-D3(BJ)": [-10.1, -9.8, -9.7, -9.6], "r²SCAN-D4": [-10.9, -10.3, -10.0, -9.8], "range": [1.1, 0.7, 0.4, 0.3]}, "ωB97M-V_log10_chance_per_collision": [-1.6, -0.9, -0.6, -0.4], "ωB97M-V_limited_at_300_°C_by": "the products' parting, so this is only a ceiling, and the need to line up can make the real rate far lower"}, "doubts": ["Some of these results are doubtful; see the notes after them."], "notes_on_the_results": {"doubts": ["At 100 °C and 1 bar a complex's free energy in ωB97M-V is 99 kJ/mol under both the free reactants' and the products'. So once collisions have cooled it the pair can be held there, and the products may come far more slowly than this rate, which counts only free reactants."]}, "run_times": ["search over shapes, conformers and spins, with the learned potential OrbMol-v2, 2 runs (27 to 36 atoms): 164 to 373 s each on 16 vCPUs (AMD EPYC).", "ωB97X-D3(BJ) relaxations and vibrations, and single points in four functionals, in PySCF, 2 runs (27 to 36 atoms): 2,977 to 10,709 s each on 16 vCPUs (AMD EPYC).", "search over shapes, conformers and spins, with the learned potential OrbMol-v2, 2 runs (4 to 13 atoms): 13 to 40 s each on 4 vCPUs (AMD EPYC).", "ωB97X-D3(BJ) relaxations and vibrations, and single points in four functionals, in PySCF (4 atoms): 68 s on 4 vCPUs (AMD EPYC).", "ωB97X-D3(BJ) relaxations and vibrations, and single points in four functionals, in PySCF (13 atoms): 547 s on 8 vCPUs (AMD EPYC).", "search for a reaction's path, with the learned potential OrbMol-v2 (40 atoms): 2,723 s on 16 vCPUs (AMD EPYC).", "ωB97X-D3(BJ) single points along a path, in PySCF, 2 runs (40 atoms): 1,692 to 2,319 s each on 32 vCPUs (AMD EPYC, Intel Xeon).", "ωB97X-D3(BJ) relaxation of a complex, its vibrations, and single points in four functionals, in PySCF, 2 runs (40 atoms): 15,927 to 27,249 s each on 32 vCPUs (AMD EPYC, Intel Xeon)."]}